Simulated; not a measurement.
{"material": "P6₃/mcm Zr₅Ge₃(0001) on P6₃/mmc WS₂(0001)", "family": "metals on semiconductors and insulators", "design": {"substrate": "WS2", "film": "Zr5Ge3", "fit": 1}, "method": "One abrupt interface between two stoichiometric slabs in vacuum, at 0 K, with the film strained to the substrate. Indices are on the axes of each space group's standard setting. Each crystal was relaxed beforehand in r²SCAN+rVV10 in VASP. The learned potential PET-MAD ranked its faces and endings, and with D3 chose the arrangement, and but for magnetic metals and some other magnets set the film's thinning and inner displacements and each slab's far face, which DFT holds as they are. r²SCAN+rVV10 in our DFT code (PAW, 480 eV, dipole correction) relaxed up to 6 Å on each side of the interface, and the same atoms of each slab alone, for up to three pairs of endings. The values are those of the pair with the highest work of separation less the cost of its two cuts, which is the potential's less what the bare slabs gain in DFT. Band edges are those of the unstrained bulk crystals in HSE06, plus any spin–orbit shift from r²SCAN in VASP, lined up by the atoms' potentials in each slab's middle, and followed to the interface along any field there.", "check_against_measurements": {"summary": "The barriers were compared with published measurements on 249 pairs, whatever face was measured and with a pair's two barriers related by its measured gap, and were 0.45 eV off for electrons and 0.53 for holes (root mean square), with the largest misses on wide gaps. Their differences between two substrates under one metal beat predicting none, though for electrons only narrowly without the gaps of over 5 eV, but those between two metals on one substrate didn't: they were 0.44 eV off against 0.38, though 70% of those measured at 0.2 eV or more had the right sign. The works were compared with those of 62 pairs, mostly from liquid drops on ceramics or glass and then raised by 28% (the median by which the solid metals' calculated surface energies exceed their liquids' measured surface tensions), and were 0.76 J/m² too high on average, most of all on nitrides, SiC and diamond, and their differences were worse than predicting none (1.04 against 0.54 J/m²). The dipole is unchecked. Where two metals' barriers were calculated to differ by 0.65 eV or more, the measured difference was typically a third of that, so a ranking of metals is the calculation's, and may not hold in real contacts. The 25 electron barriers that were calculated at 0.6 eV or less, with 1.5 eV or more for holes, were 0.5 eV too low on average. About a fifth of the library was added after this comparison: most of its magnets, ordered alloys and semimetals, every crystal of over 24 atoms, and those with Pr, Nd or a noble gas. Eleven electron barriers with those metals, seven of them Cr's, were then 0.77 eV off, or 0.43 without Cr on BN, which was 2.2 eV too low. Three more were stopped unfinished.", "properties": {"electron barrier": {"bar": "missed, with an error in a change of substrate of 0.63 eV, against a bar of 0.40 and 1.31 for predicting no change", "least_change_taken_as_resolved": "0.65 eV"}, "hole barrier": {"bar": "missed, with an error in a change of substrate of 0.80 eV, against a bar of 0.40 and 1.71 for predicting no change", "least_change_taken_as_resolved": "0.8 eV"}}, "failed": {"a barrier's change between two metals on one substrate": "an error of 0.44 eV, against a bar of 0.40 and 0.38 for predicting no change", "work of separation": "an error in a change of 1.04 J/m², against a bar of 0.45 and 0.54 for predicting no change"}}, "known_limit": "Against measurements of liquid metals on crystals with a gap, this method's works of separation did worse than predicting no change. They are those of ideal, clean faces, and can be many times the measured ones, above all on diamond, SiC and nitrides.", "warnings": ["Nothing tests how far the two crystals would react in time, or whether this interface could be grown. Other faces, endings or oxygen contents can give very different values."], "substrate": {"formula": "WS2", "space_group": "P6_3/mmc", "lattice_lengths_A": [3.167, 3.167, 12.419], "face": "(0001)", "cells_in_the_ending": 1, "outer_planes_before_relaxing": "S, W at 1.6 Å", "on_the_relaxed_bare_face": "each element's outermost atom lies at a depth of 0.0 Å for S and 1.6 Å for W", "hse06_gap_eV": 1.5, "r2scan_rvv10_gap_without_spin_orbit_coupling_eV": 1.11, "spin_orbit_coupling_included": true, "bare_ionisation_energy_eV": 5.46, "bare_electron_affinity_eV": 3.95}, "film": {"formula": "Zr5Ge3", "space_group": "P6_3/mcm", "lattice_lengths_A": [8.062, 8.062, 5.594], "face": "(0001)", "cells_in_the_ending": 1, "outer_planes_before_relaxing": "Zr₂, Zr₃Ge₃ at 1.4 Å, Zr₂ at 2.8 Å", "on_the_relaxed_bare_face": "each element's outermost atom lies at a depth of 0.0 Å for Zr and 1.1 Å for Ge", "note": "The lattice lengths are the unstrained crystal's, and the bare levels the strained film's.", "bare_work_function_eV": 3.1}, "fit": "1 cell of Zr₅Ge₃(0001) on 7 of WS₂(0001), with [11-20] along [5-4-10], in 60.8 Å² and 124 atoms; the film is strained by +4.0% and +4.0% in the plane and −1.8% along its normal", "values": {"electron_barrier_eV": 0.45, "hole_barrier_eV": 1.05, "work_of_separation_J_per_m2": 1.13, "shortest_distance_across_A": 2.66, "interface_dipole_eV": -1.3}, "standard_errors": {}, "definitions": {"electron_barrier_eV": "The substrate's conduction edge less the Fermi level.", "hole_barrier_eV": "The Fermi level less the substrate's valence edge.", "work_of_separation_J_per_m2": "The energy to part the interface into two relaxed slabs, with the film still strained.", "shortest_distance_across_A": "The shortest distance between an atom of the substrate and one of the film.", "interface_dipole_eV": "How far joining raises the film's levels against the substrate's, from where a common vacuum level puts them."}, "search": ["the learned potential PET-MAD, with D3's dispersion, relaxed 64 placings of 3 pairs of endings, and has a work of separation of 1.57 J/m² for this one", "WS₂ ends, before relaxing and in one cell of its face, in S, W at 1.6 Å", "Zr₅Ge₃ ends, before relaxing and in one cell of its face, in Zr₂, Zr₃Ge₃ at 1.4 Å, Zr₂ at 2.8 Å"], "other_endings": ["in the same DFT with Zr₅Ge₃ ending in Zr, Zr₃Ge₃ at 1.4 Å, Zr₂ at 2.8 Å (the cut goes through a plane of Zr₂, and leaves it partly filled, with Zr), which ranks 0.14 J/m² behind: electron barrier 0.47 eV, hole barrier 1.03 eV, dipole −1.19 eV and work of separation 0.99 J/m², with a bare work function of 3.24 eV for Zr₅Ge₃ and Zr–S nearest across (its joined cell's furthest atom, of Zr, moved 0.26 Å)", "in the same DFT with Zr₅Ge₃ ending in Zr₃Ge₃, Zr₂ at 1.4 Å, Zr₃Ge₃ at 2.8 Å, which ranks 0.41 J/m² behind: electron barrier 0.41 eV, hole barrier 1.09 eV, dipole −0.27 eV and work of separation 0.69 J/m², with a bare work function of 4.09 eV for Zr₅Ge₃ and Zr–S nearest across (its joined cell's furthest atom, of Ge, moved 0.21 Å)"], "bonding": "shortest distance across 2.66 Å (Zr–S, the film's atom first); contacts within 1.17 times their covalent radii and 0.7 Å of both atoms' shortest: Zr–S 9.9 per nm² at 2.66–2.73 Å", "structure": {"cell_A": [[-1.584, 8.229, 0.0], [-6.335, -5.486, 0.0], [0.0, 0.0, 50.4]], "symbols": "S W S S W S S W S S W S S W S S W S S W S S W S S W S S W S S W S S W S S W S S W S S W S S W S S W S S W S S W S S W S S W S S W S S W S S W S S W S S W S S W S S W S Zr Zr Zr Ge Ge Ge Zr Zr Zr Zr Zr Ge Ge Ge Zr Zr Zr Zr Zr Ge Ge Ge Zr Zr Zr Zr Zr Ge Ge Ge Zr Zr Zr Zr Zr Ge Ge Ge Zr Zr", "substrate_atoms": 84, "positions_from_the_learned_potential_A": [[-3.17, -1.83, 7.24], [-4.75, -0.92, 8.8], [-3.17, -1.83, 10.36], [-4.75, -0.91, 13.41], [-3.17, -1.83, 14.97], [-4.75, -0.91, 16.54], [-3.17, -1.83, 19.62], [-4.75, -0.91, 21.18], [-3.17, -1.83, 22.74], [-4.76, -0.91, 25.8], [-3.17, -1.82, 27.34], [-4.76, -0.96, 28.95], [-4.75, 0.91, 7.24], [-6.34, 1.83, 8.8], [-4.75, 0.91, 10.36], [-6.33, 1.83, 13.41], [-4.75, 0.91, 14.97], [-6.33, 1.83, 16.54], [-4.75, 0.91, 19.62], [-6.33, 1.83, 21.18], [-4.75, 0.91, 22.74], [-6.32, 1.82, 25.8], [-4.75, 0.91, 27.39], [-6.38, 1.85, 28.96], [-1.58, 0.91, 7.24], [-3.17, 1.83, 8.8], [-1.58, 0.91, 10.36], [-3.17, 1.83, 13.41], [-1.58, 0.91, 14.97], [-3.17, 1.83, 16.54], [-1.58, 0.91, 19.62], [-3.17, 1.83, 21.18], [-1.58, 0.91, 22.74], [-3.18, 1.81, 25.8], [-1.57, 0.91, 27.37], [-3.13, 1.85, 28.96], [-3.17, 3.66, 7.24], [-4.75, 4.57, 8.8], [-3.17, 3.66, 10.36], [-4.75, 4.57, 13.41], [-3.17, 3.66, 14.97], [-4.75, 4.57, 16.54], [-3.17, 3.66, 19.62], [-4.75, 4.57, 21.18], [-3.17, 3.66, 22.74], [-4.76, 4.57, 25.78], [-3.18, 3.65, 27.35], [-4.75, 4.59, 28.91], [-6.33, 3.66, 7.24], [-6.34, -3.66, 8.8], [-6.33, 3.66, 10.36], [-6.33, -3.66, 13.41], [-6.33, 3.66, 14.97], [-6.33, -3.66, 16.54], [-6.33, 3.66, 19.62], [-6.33, -3.66, 21.18], [-6.33, 3.66, 22.74], [-6.34, -3.66, 25.79], [-6.34, 3.66, 27.37], [-6.34, -3.66, 28.96], [-6.33, -1.83, 7.24], [-1.58, 4.57, 8.8], [-6.33, -1.83, 10.36], [-1.58, 4.57, 13.41], [-6.33, -1.83, 14.97], [-1.58, 4.57, 16.54], [-6.33, -1.83, 19.62], [-1.58, 4.57, 21.18], [-6.33, -1.83, 22.74], [-1.58, 4.56, 25.78], [-6.34, -1.84, 27.37], [-1.6, 4.57, 28.91], [-1.58, 6.4, 7.24], [-1.58, -0.92, 8.8], [-1.58, 6.4, 10.36], [-1.58, -0.91, 13.41], [-1.58, 6.4, 14.97], [-1.58, -0.91, 16.54], [-1.58, 6.4, 19.62], [-1.58, -0.91, 21.18], [-1.58, 6.4, 22.74], [-1.58, -0.91, 25.78], [-1.57, 6.4, 27.35], [-1.57, -0.93, 28.91], [-1.95, 2.49, 43.09], [-7.53, 2.54, 43.08], [-4.78, -2.33, 43.08], [-4.9, 3.51, 43.16], [-6.94, -0.54, 43.16], [-2.42, -0.28, 43.16], [-3.17, 5.47, 42.09], [-4.76, 0.89, 42.08], [-5.93, 3.86, 40.45], [-6.74, -1.6, 40.45], [-1.6, 0.43, 40.45], [-3.08, 2.88, 40.52], [-7.31, 1.35, 40.52], [-3.87, -1.54, 40.52], [-4.75, 0.9, 39.15], [-3.17, 5.47, 39.16], [-2.03, 2.51, 37.75], [-7.51, 2.45, 37.75], [-4.72, -2.27, 37.75], [-4.88, 3.5, 37.75], [-6.94, -0.52, 37.75], [-2.43, -0.3, 37.75], [-3.17, 5.47, 36.38], [-4.75, 0.9, 36.38], [-5.89, 3.85, 34.97], [-6.74, -1.57, 34.97], [-1.63, 0.41, 34.97], [-3.06, 2.87, 35.0], [-7.3, 1.38, 35.0], [-3.9, -1.56, 35.0], [-4.75, 0.9, 33.61], [-3.17, 5.47, 33.64], [-2.04, 2.5, 32.39], [-7.51, 2.45, 32.39], [-4.72, -2.26, 32.39], [-4.82, 3.49, 32.23], [-6.96, -0.46, 32.22], [-2.47, -0.33, 32.22], [-3.17, 5.47, 30.87], [-4.75, 0.91, 30.77]], "relaxed_positions_A": [[-3.17, -1.83, 7.24], [-4.75, -0.92, 8.8], [-3.17, -1.83, 10.36], [-4.75, -0.91, 13.41], [-3.17, -1.83, 14.97], [-4.75, -0.91, 16.54], [-3.17, -1.83, 19.62], [-4.75, -0.91, 21.18], [-3.17, -1.83, 22.74], [-4.78, -0.91, 25.81], [-3.17, -1.8, 27.34], [-4.74, -0.96, 28.98], [-4.75, 0.91, 7.24], [-6.34, 1.83, 8.8], [-4.75, 0.91, 10.36], [-6.33, 1.83, 13.41], [-4.75, 0.91, 14.97], [-6.33, 1.83, 16.54], [-4.75, 0.91, 19.62], [-6.33, 1.83, 21.18], [-4.75, 0.91, 22.74], [-6.31, 1.85, 25.81], [-4.74, 0.91, 27.37], [-6.37, 1.84, 28.97], [-1.58, 0.91, 7.24], [-3.17, 1.83, 8.8], [-1.58, 0.91, 10.36], [-3.17, 1.83, 13.41], [-1.58, 0.91, 14.97], [-3.17, 1.83, 16.54], [-1.58, 0.91, 19.62], [-3.17, 1.83, 21.18], [-1.58, 0.91, 22.74], [-3.16, 1.8, 25.81], [-1.56, 0.92, 27.4], [-3.13, 1.86, 28.98], [-3.17, 3.66, 7.24], [-4.75, 4.57, 8.8], [-3.17, 3.66, 10.36], [-4.75, 4.57, 13.41], [-3.17, 3.66, 14.97], [-4.75, 4.57, 16.54], [-3.17, 3.66, 19.62], [-4.75, 4.57, 21.18], [-3.17, 3.66, 22.74], [-4.77, 4.58, 25.8], [-3.18, 3.63, 27.34], [-4.73, 4.61, 28.93], [-6.33, 3.66, 7.24], [-6.34, -3.66, 8.8], [-6.33, 3.66, 10.36], [-6.33, -3.66, 13.41], [-6.33, 3.66, 14.97], [-6.33, -3.66, 16.54], [-6.33, 3.66, 19.62], [-6.33, -3.66, 21.18], [-6.33, 3.66, 22.74], [-6.34, -3.66, 25.81], [-6.35, 3.68, 27.4], [-6.34, -3.66, 29.01], [-6.33, -1.83, 7.24], [-1.58, 4.57, 8.8], [-6.33, -1.83, 10.36], [-1.58, 4.57, 13.41], [-6.33, -1.83, 14.97], [-1.58, 4.57, 16.54], [-6.33, -1.83, 19.62], [-1.58, 4.57, 21.18], [-6.33, -1.83, 22.74], [-1.58, 4.55, 25.79], [-6.34, -1.85, 27.39], [-1.62, 4.57, 28.93], [-1.58, 6.4, 7.24], [-1.58, -0.92, 8.8], [-1.58, 6.4, 10.36], [-1.58, -0.91, 13.41], [-1.58, 6.4, 14.97], [-1.58, -0.91, 16.54], [-1.58, 6.4, 19.62], [-1.58, -0.91, 21.18], [-1.58, 6.4, 22.74], [-1.57, -0.9, 25.79], [-1.56, 6.4, 27.34], [-1.56, -0.95, 28.94], [-1.96, 2.49, 43.19], [-7.54, 2.54, 43.18], [-4.79, -2.33, 43.18], [-4.9, 3.5, 43.26], [-6.94, -0.55, 43.26], [-2.42, -0.28, 43.26], [-3.17, 5.47, 42.18], [-4.76, 0.89, 42.18], [-5.93, 3.86, 40.55], [-6.74, -1.6, 40.54], [-1.6, 0.43, 40.55], [-3.09, 2.87, 40.62], [-7.31, 1.35, 40.62], [-3.88, -1.54, 40.62], [-4.76, 0.89, 39.25], [-3.17, 5.46, 39.25], [-2.03, 2.51, 37.85], [-7.52, 2.44, 37.85], [-4.72, -2.28, 37.85], [-4.88, 3.5, 37.85], [-6.95, -0.52, 37.85], [-2.44, -0.3, 37.85], [-3.17, 5.46, 36.48], [-4.76, 0.89, 36.48], [-5.9, 3.85, 35.06], [-6.75, -1.56, 35.06], [-1.64, 0.39, 35.07], [-3.07, 2.87, 35.09], [-7.31, 1.38, 35.11], [-3.9, -1.56, 35.11], [-4.76, 0.88, 33.71], [-3.17, 5.48, 33.72], [-2.06, 2.5, 32.45], [-7.49, 2.38, 32.47], [-4.68, -2.2, 32.46], [-4.83, 3.49, 32.26], [-6.96, -0.5, 32.25], [-2.46, -0.32, 32.25], [-3.16, 5.45, 30.96], [-4.75, 0.91, 30.87]], "largest_force_eV_per_A": 0.046}, "run_times": ["structure search with the learned potential PET-MAD and D3 (124 atoms): 187 s on 16 vCPUs (AMD EPYC).", "r²SCAN+rVV10 potentials and edges of a bulk crystal in our DFT code (6 atoms): 7 s on 16 vCPUs (AMD EPYC).", "HSE06 band edges of a bulk crystal in our DFT code (6 atoms): 10 s on 16 vCPUs (AMD EPYC).", "r²SCAN+rVV10 relaxation of a slab in our DFT code, 7 runs (40 to 124 atoms): 23 to 267 s each on 16 vCPUs (Intel Xeon).", "r²SCAN+rVV10 single point of a slab in our DFT code, 3 runs (124 atoms): 225 to 398 s each on 60 vCPUs (Intel Xeon).", "r²SCAN+rVV10 single point of a slab in our DFT code, 4 runs (40 to 84 atoms): 67 to 168 s each on 16 vCPUs (Intel Xeon)."]}